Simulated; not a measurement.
{"series": "Ordered monolayers: R = benzyl; bare RuAl(110); 3.99 molecules per nm²", "what_changes": "the head", "about": "These values are gathered from the members' own records, and the series may have further members that aren't given here. A pair of members is compared in the methods that have both. The methods disagree on it if two put it in opposite orders, each by more than any stated margin, and it's otherwise too close to tell if one is within that margin. Signs are counted likewise. A percentage is null where the mean size is within the margin. Agreement between methods doesn't show that they're right.", "quantities": [{"quantity": "the energy of the equation, per molecule, in eV", "methods_and_checks": ["Plane-wave PAW DFT in VASP 6.6.1, at 0 K with no vibrations. rev-vdW-DF2 relaxed the structures, and r²SCAN+rVV10, optB88-vdW and BEEF-vdW are single points on those. These calculations missed our marks against measured monolayers, as their changes of work function are off by 69 to 87%, mostly too negative, and their energies are unchecked. A second, harder search of 55 random layers found a packing over 0.1 eV lower for 3 of them, by up to 0.3 eV (16%). It moved their changes of work function, which depend strongly on the packing, by about 0.14 eV (12%) on average, and by up to 1.6 eV."], "members": [{"member": "R–COOH → RCOO* + ½ H₂", "rev-vdW-DF2": -1.81, "r²SCAN+rVV10": -1.91, "optB88-vdW": -2.09, "BEEF-vdW": -1.32}, {"member": "R–PO(OH)₂ → RPO₃H* + ½ H₂", "rev-vdW-DF2": -2.31, "r²SCAN+rVV10": -2.41, "optB88-vdW": -2.61, "BEEF-vdW": -1.85}, {"member": "R–SH → RS* + ½ H₂", "rev-vdW-DF2": -2.55, "r²SCAN+rVV10": -2.7, "optB88-vdW": -2.62, "BEEF-vdW": -2.08}], "agreement": {"margin": 0.1, "all methods": {"on_each_member's_sign": {"agree": 3, "disagree": 0}, "on_each_pair's_order": {"agree": 2, "disagree": 0, "too_close_to_tell": 1}}, "r²SCAN+rVV10 against rev-vdW-DF2": {"on_each_member's_sign": {"agree": 3, "disagree": 0}, "on_each_pair's_order": {"agree": 3, "disagree": 0}, "mean_difference": -0.117, "mean_absolute_difference_as_percent_of_the_mean_size": 5.2, "mean_absolute_difference_in_changes_between_members_as_percent_of_their_mean_size": 6.8}, "optB88-vdW against rev-vdW-DF2": {"on_each_member's_sign": {"agree": 3, "disagree": 0}, "on_each_pair's_order": {"agree": 2, "disagree": 0, "too_close_to_tell": 1}, "mean_difference": -0.217, "mean_absolute_difference_as_percent_of_the_mean_size": 9.7, "mean_absolute_difference_in_changes_between_members_as_percent_of_their_mean_size": 31.1}, "BEEF-vdW against rev-vdW-DF2": {"on_each_member's_sign": {"agree": 3, "disagree": 0}, "on_each_pair's_order": {"agree": 3, "disagree": 0}, "mean_difference": 0.473, "mean_absolute_difference_as_percent_of_the_mean_size": 21.3, "mean_absolute_difference_in_changes_between_members_as_percent_of_their_mean_size": 4.1}}}, {"quantity": "the change of work function, in eV", "methods_and_checks": ["Plane-wave PAW DFT in VASP 6.6.1, at 0 K with no vibrations. rev-vdW-DF2 relaxed the structures, and r²SCAN+rVV10, optB88-vdW and BEEF-vdW are single points on those. These calculations missed our marks against measured monolayers, as their changes of work function are off by 69 to 87%, mostly too negative, and their energies are unchecked. A second, harder search of 55 random layers found a packing over 0.1 eV lower for 3 of them, by up to 0.3 eV (16%). It moved their changes of work function, which depend strongly on the packing, by about 0.14 eV (12%) on average, and by up to 1.6 eV."], "members": [{"member": "R–COOH → RCOO* + ½ H₂", "rev-vdW-DF2": -1.17, "r²SCAN+rVV10": -1.21, "optB88-vdW": -1.14, "BEEF-vdW": -1.05}, {"member": "R–PO(OH)₂ → RPO₃H* + ½ H₂", "rev-vdW-DF2": -1.41, "r²SCAN+rVV10": -1.41, "optB88-vdW": -1.38, "BEEF-vdW": -1.29}, {"member": "R–SH → RS* + ½ H₂", "rev-vdW-DF2": -1.1, "r²SCAN+rVV10": -1.11, "optB88-vdW": -1.06, "BEEF-vdW": -0.99}], "agreement": {"margin": 0.3, "all methods": {"on_each_member's_sign": {"agree": 3, "disagree": 0}, "on_each_pair's_order": {"agree": 0, "disagree": 0, "too_close_to_tell": 3}}, "r²SCAN+rVV10 against rev-vdW-DF2": {"on_each_member's_sign": {"agree": 3, "disagree": 0}, "on_each_pair's_order": {"agree": 0, "disagree": 0, "too_close_to_tell": 3}, "mean_difference": -0.0167, "mean_absolute_difference_as_percent_of_the_mean_size": 1.4, "mean_absolute_difference_in_changes_between_members_as_percent_of_their_mean_size": null}, "optB88-vdW against rev-vdW-DF2": {"on_each_member's_sign": {"agree": 3, "disagree": 0}, "on_each_pair's_order": {"agree": 1, "disagree": 0, "too_close_to_tell": 2}, "mean_difference": 0.0333, "mean_absolute_difference_as_percent_of_the_mean_size": 2.7, "mean_absolute_difference_in_changes_between_members_as_percent_of_their_mean_size": null}, "BEEF-vdW against rev-vdW-DF2": {"on_each_member's_sign": {"agree": 3, "disagree": 0}, "on_each_pair's_order": {"agree": 0, "disagree": 0, "too_close_to_tell": 3}, "mean_difference": 0.117, "mean_absolute_difference_as_percent_of_the_mean_size": 9.5, "mean_absolute_difference_in_changes_between_members_as_percent_of_their_mean_size": null}}}]}